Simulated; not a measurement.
{"series": "Selective deposition: Hf(NMe₂)₄ [tetrakis(dimethylamido)hafnium] on a layer of SiMe₃(NEt₂) [(diethylamino)trimethylsilane] on each surface", "what_changes": "the surface", "about": "These values are gathered from the members' own records, and the series may have further members that aren't given here. A pair of members is compared in the methods that have both. The methods disagree on it if two put it in opposite orders, each by more than any stated margin, and it's otherwise too close to tell if one is within that margin. Signs are counted likewise. A percentage is null where the mean size is within the margin. Agreement between methods doesn't show that they're right.", "quantities": [{"quantity": "the whole precursor's adsorption energy on the full layer, in eV", "methods_and_checks": ["Plane-wave PAW DFT on slabs in the DFT code. Learned potentials proposed the structures, r²SCAN+rVV10 converged them, and any other method is a single point on those. Energies have no zero-point terms. Each member has the fastest of its searched reactions, by transition-state theory at 250 °C and 10 Pa, so the sort can change along the series. A product can fall back until its by-product leaves, or until a further step uses it up, which is assumed to take a second. An H atom that splits off an arriving molecule on a metal is assumed not to return. The layer is one packing in a small periodic cell, on an ideal slab, and a missing molecule repeats in every cell. A real layer has a range of gaps, and boundaries and dirt, and can spread aside to make room. A co-reactant can also change it, as by hydrolysing a silane's remaining ligands. So these numbers don't say whether a real film grows. No barrier in a layer has been checked against a measurement. Forty cases on layers were searched again, from another seed and with twice the effort. In r²SCAN+rVV10, 76 bound states moved by 0.06 eV on average (5% of the binding), and three were lower by 0.2 to 0.9 eV. 126 reactions' tops moved by 0.15 eV (13% of their mean distance from the gas's level): 12 were lower by 0.2 to 1.3 eV, and 14 higher by 0.2 to 1.0. So the fastest rate at 250 °C moved over a hundredfold on 17 of 75 faces. Both searches share their potentials and their rules for sites, and can miss the same path. These are calculated steps on ideal slabs, and no forecast of whether or where a film grows, even where the methods agree. A rule that we built on such steps called 22 of 50 published cases of selective deposition rightly (44%), where always saying “no selectivity” gets 25."], "members": [{"member": "amorphous HfO₂ with 6.7 OH per nm²", "r²SCAN+rVV10": -0.88, "rev-vdW-DF2": -0.72, "optB88-vdW": -1.15, "HSE06-D3(BJ)": -1.01, "ωB97M-V": -1.02}, {"member": "bare Ru(0001)", "r²SCAN+rVV10": -0.56, "rev-vdW-DF2": -0.47, "optB88-vdW": -0.73}, {"member": "bare W(110)", "r²SCAN+rVV10": -0.84, "rev-vdW-DF2": -0.71, "optB88-vdW": -1.03}], "agreement": {"margin": 0.1, "all methods": {"on_each_member's_sign": {"agree": 3, "disagree": 0}, "on_each_pair's_order": {"agree": 2, "disagree": 0, "too_close_to_tell": 1}}, "rev-vdW-DF2 against r²SCAN+rVV10": {"on_each_member's_sign": {"agree": 3, "disagree": 0}, "on_each_pair's_order": {"agree": 2, "disagree": 0, "too_close_to_tell": 1}, "mean_difference": 0.127, "mean_absolute_difference_as_percent_of_the_mean_size": 16.7, "mean_absolute_difference_in_changes_between_members_as_percent_of_their_mean_size": 21.9}, "optB88-vdW against r²SCAN+rVV10": {"on_each_member's_sign": {"agree": 3, "disagree": 0}, "on_each_pair's_order": {"agree": 2, "disagree": 0, "too_close_to_tell": 1}, "mean_difference": -0.21, "mean_absolute_difference_as_percent_of_the_mean_size": 27.6, "mean_absolute_difference_in_changes_between_members_as_percent_of_their_mean_size": 31.2}}}, {"quantity": "the energy of the fastest reaction's top on the full layer, from the reactants, in eV", "methods_and_checks": ["Plane-wave PAW DFT on slabs in the DFT code. Learned potentials proposed the structures, r²SCAN+rVV10 converged them, and any other method is a single point on those. Energies have no zero-point terms. Each member has the fastest of its searched reactions, by transition-state theory at 250 °C and 10 Pa, so the sort can change along the series. A product can fall back until its by-product leaves, or until a further step uses it up, which is assumed to take a second. An H atom that splits off an arriving molecule on a metal is assumed not to return. The layer is one packing in a small periodic cell, on an ideal slab, and a missing molecule repeats in every cell. A real layer has a range of gaps, and boundaries and dirt, and can spread aside to make room. A co-reactant can also change it, as by hydrolysing a silane's remaining ligands. So these numbers don't say whether a real film grows. No barrier in a layer has been checked against a measurement. Forty cases on layers were searched again, from another seed and with twice the effort. In r²SCAN+rVV10, 76 bound states moved by 0.06 eV on average (5% of the binding), and three were lower by 0.2 to 0.9 eV. 126 reactions' tops moved by 0.15 eV (13% of their mean distance from the gas's level): 12 were lower by 0.2 to 1.3 eV, and 14 higher by 0.2 to 1.0. So the fastest rate at 250 °C moved over a hundredfold on 17 of 75 faces. Both searches share their potentials and their rules for sites, and can miss the same path. These are calculated steps on ideal slabs, and no forecast of whether or where a film grows, even where the methods agree. A rule that we built on such steps called 22 of 50 published cases of selective deposition rightly (44%), where always saying “no selectivity” gets 25."], "members": [{"member": "amorphous HfO₂ with 6.7 OH per nm²", "note": "Hf(NMe₂)₄ → HfC₈H₂₄N₄(H)*, with what it took from the face in brackets. Its product has a HfC₈H₂₅N₄ with no bond to the face or the layer. Whether that would stay wasn't calculated.", "r²SCAN+rVV10": -0.55, "rev-vdW-DF2": -0.32, "optB88-vdW": -0.76, "HSE06-D3(BJ)": -0.55, "ωB97M-V": -0.58}, {"member": "bare W(110)", "note": "Hf(NMe₂)₄ → C₈H₂₃HfN₄* + H*, by C–H scission. Somewhere on its path inhibitors have moved across the face, with no barrier calculated for that.", "r²SCAN+rVV10": 0.65, "rev-vdW-DF2": 0.82, "optB88-vdW": 0.44}], "agreement": {"margin": 0.1, "all methods": {"on_each_member's_sign": {"agree": 2, "disagree": 0}, "on_each_pair's_order": {"agree": 1, "disagree": 0}}, "rev-vdW-DF2 against r²SCAN+rVV10": {"on_each_member's_sign": {"agree": 2, "disagree": 0}, "on_each_pair's_order": {"agree": 1, "disagree": 0}, "mean_difference": 0.2, "mean_absolute_difference_as_percent_of_the_mean_size": 33.3, "mean_absolute_difference_in_changes_between_members_as_percent_of_their_mean_size": 5.0}, "optB88-vdW against r²SCAN+rVV10": {"on_each_member's_sign": {"agree": 2, "disagree": 0}, "on_each_pair's_order": {"agree": 1, "disagree": 0}, "mean_difference": -0.21, "mean_absolute_difference_as_percent_of_the_mean_size": 35.0, "mean_absolute_difference_in_changes_between_members_as_percent_of_their_mean_size": 0.0}}}, {"quantity": "the whole precursor's adsorption energy on the layer with one molecule missing, in eV", "methods_and_checks": ["Plane-wave PAW DFT on slabs in the DFT code. Learned potentials proposed the structures, r²SCAN+rVV10 converged them, and any other method is a single point on those. Energies have no zero-point terms. Each member has the fastest of its searched reactions, by transition-state theory at 250 °C and 10 Pa, so the sort can change along the series. A product can fall back until its by-product leaves, or until a further step uses it up, which is assumed to take a second. An H atom that splits off an arriving molecule on a metal is assumed not to return. The layer is one packing in a small periodic cell, on an ideal slab, and a missing molecule repeats in every cell. A real layer has a range of gaps, and boundaries and dirt, and can spread aside to make room. A co-reactant can also change it, as by hydrolysing a silane's remaining ligands. So these numbers don't say whether a real film grows. No barrier in a layer has been checked against a measurement. Forty cases on layers were searched again, from another seed and with twice the effort. In r²SCAN+rVV10, 76 bound states moved by 0.06 eV on average (5% of the binding), and three were lower by 0.2 to 0.9 eV. 126 reactions' tops moved by 0.15 eV (13% of their mean distance from the gas's level): 12 were lower by 0.2 to 1.3 eV, and 14 higher by 0.2 to 1.0. So the fastest rate at 250 °C moved over a hundredfold on 17 of 75 faces. Both searches share their potentials and their rules for sites, and can miss the same path. These are calculated steps on ideal slabs, and no forecast of whether or where a film grows, even where the methods agree. A rule that we built on such steps called 22 of 50 published cases of selective deposition rightly (44%), where always saying “no selectivity” gets 25."], "members": [{"member": "amorphous HfO₂ with 6.7 OH per nm²", "r²SCAN+rVV10": -1.04, "rev-vdW-DF2": -0.9, "optB88-vdW": -1.33, "HSE06-D3(BJ)": -1.25, "ωB97M-V": -1.15}, {"member": "bare Ru(0001)", "r²SCAN+rVV10": -3.38, "rev-vdW-DF2": -2.81, "optB88-vdW": -3.04}, {"member": "bare W(110)", "r²SCAN+rVV10": -1.81, "rev-vdW-DF2": -1.32, "optB88-vdW": -1.58}], "agreement": {"margin": 0.1, "all methods": {"on_each_member's_sign": {"agree": 3, "disagree": 0}, "on_each_pair's_order": {"agree": 3, "disagree": 0}}, "rev-vdW-DF2 against r²SCAN+rVV10": {"on_each_member's_sign": {"agree": 3, "disagree": 0}, "on_each_pair's_order": {"agree": 3, "disagree": 0}, "mean_difference": 0.4, "mean_absolute_difference_as_percent_of_the_mean_size": 19.3, "mean_absolute_difference_in_changes_between_members_as_percent_of_their_mean_size": 18.4}, "optB88-vdW against r²SCAN+rVV10": {"on_each_member's_sign": {"agree": 3, "disagree": 0}, "on_each_pair's_order": {"agree": 3, "disagree": 0}, "mean_difference": 0.0933, "mean_absolute_difference_as_percent_of_the_mean_size": 13.8, "mean_absolute_difference_in_changes_between_members_as_percent_of_their_mean_size": 26.9}}}, {"quantity": "the energy of the fastest reaction's top on the layer with one molecule missing, from the reactants, in eV", "methods_and_checks": ["Plane-wave PAW DFT on slabs in the DFT code. Learned potentials proposed the structures, r²SCAN+rVV10 converged them, and any other method is a single point on those. Energies have no zero-point terms. Each member has the fastest of its searched reactions, by transition-state theory at 250 °C and 10 Pa, so the sort can change along the series. A product can fall back until its by-product leaves, or until a further step uses it up, which is assumed to take a second. An H atom that splits off an arriving molecule on a metal is assumed not to return. The layer is one packing in a small periodic cell, on an ideal slab, and a missing molecule repeats in every cell. A real layer has a range of gaps, and boundaries and dirt, and can spread aside to make room. A co-reactant can also change it, as by hydrolysing a silane's remaining ligands. So these numbers don't say whether a real film grows. No barrier in a layer has been checked against a measurement. Forty cases on layers were searched again, from another seed and with twice the effort. In r²SCAN+rVV10, 76 bound states moved by 0.06 eV on average (5% of the binding), and three were lower by 0.2 to 0.9 eV. 126 reactions' tops moved by 0.15 eV (13% of their mean distance from the gas's level): 12 were lower by 0.2 to 1.3 eV, and 14 higher by 0.2 to 1.0. So the fastest rate at 250 °C moved over a hundredfold on 17 of 75 faces. Both searches share their potentials and their rules for sites, and can miss the same path. These are calculated steps on ideal slabs, and no forecast of whether or where a film grows, even where the methods agree. A rule that we built on such steps called 22 of 50 published cases of selective deposition rightly (44%), where always saying “no selectivity” gets 25."], "members": [{"member": "amorphous HfO₂ with 6.7 OH per nm²", "note": "O–H* + Hf(NMe₂)₄ → O–Hf(NMe₂)₃* + HNMe₂. Its top is a constrained structure, and no saddle. Somewhere on its path other bonds changed too, or an inhibitor was pushed up.", "r²SCAN+rVV10": -1.21, "rev-vdW-DF2": -0.61, "optB88-vdW": -1.1, "HSE06-D3(BJ)": -1.22, "ωB97M-V": -1.37}, {"member": "bare Ru(0001)", "note": "Hf(NMe₂)₄ → C₈H₂₃HfN₄* + H*, by C–H scission.", "r²SCAN+rVV10": -2.95, "rev-vdW-DF2": -2.44, "optB88-vdW": -2.59}, {"member": "bare W(110)", "note": "Hf(NMe₂)₄ → C₈H₂₃HfN₄* + H*, by C–H scission.", "r²SCAN+rVV10": -1.6, "rev-vdW-DF2": -1.13, "optB88-vdW": -1.3}], "agreement": {"margin": 0.1, "all methods": {"on_each_member's_sign": {"agree": 3, "disagree": 0}, "on_each_pair's_order": {"agree": 3, "disagree": 0}}, "rev-vdW-DF2 against r²SCAN+rVV10": {"on_each_member's_sign": {"agree": 3, "disagree": 0}, "on_each_pair's_order": {"agree": 3, "disagree": 0}, "mean_difference": 0.527, "mean_absolute_difference_as_percent_of_the_mean_size": 27.4, "mean_absolute_difference_in_changes_between_members_as_percent_of_their_mean_size": 7.5}, "optB88-vdW against r²SCAN+rVV10": {"on_each_member's_sign": {"agree": 3, "disagree": 0}, "on_each_pair's_order": {"agree": 3, "disagree": 0}, "mean_difference": 0.257, "mean_absolute_difference_as_percent_of_the_mean_size": 13.4, "mean_absolute_difference_in_changes_between_members_as_percent_of_their_mean_size": 14.4}}}]}